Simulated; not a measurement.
{"material": "P4/nmm LaCuOSe(100) on P6₃/mmc BaAgP(11-20)", "family": "junctions of semiconductors and insulators", "design": {"substrate": "BaAgP", "film": "LaCuOSe", "fit": 1}, "method": "One abrupt interface between two stoichiometric slabs in vacuum, at 0 K, with the film strained to the substrate. Indices are on the axes of each space group's standard setting. Each crystal was relaxed beforehand in r²SCAN+rVV10 in VASP. The learned potential PET-MAD ranked its faces and endings, and with D3 chose the arrangement, and but for magnetic metals and some other magnets set the film's thinning and inner displacements and each slab's far face, which DFT holds as they are. r²SCAN+rVV10 in our DFT code (PAW, 480 eV, dipole correction) relaxed up to 6 Å on each side of the interface, and the same atoms of each slab alone, for up to three pairs of endings. The values are those of the pair with the highest work of separation less the cost of its two cuts, which is the potential's less what the bare slabs gain in DFT. Band edges are those of the unstrained bulk crystals in HSE06, plus any spin–orbit shift from r²SCAN in VASP, lined up by the atoms' potentials in each slab's middle, and followed to the interface along any field there.", "check_against_measurements": {"summary": "The valence offsets were compared with published measurements on 103 pairs, whatever face was measured, and the conduction offsets on 40, many of them derived from measured gaps. They were 0.91 and 0.93 eV off (root mean square). Half of the valence offsets were within 0.38 eV, but 19 missed by over 1 eV, and the worst by 3.9 eV. Sorted afterwards, those with a face that is said to be made neutral by a partly filled plane, or with a warning of a field, did no better than predicting no change, and those with a gap of over 6 eV were about 1.2 eV off. The work and the dipole are unchecked. About a fifth of the library was added after this comparison: most of its magnets, ordered alloys and semimetals, every crystal of over 24 atoms, and those with Pr, Nd or a noble gas.", "properties": {"valence offset": {"bar": "missed, with a mean error in a change of 0.92 eV, against a bar of 0.35 and 1.76 for predicting no change", "least_change_taken_as_resolved": "0.95 eV"}, "conduction offset": {"bar": "missed, with a mean error in a change of 0.70 eV, against a bar of 0.35 and 1.42 for predicting no change", "least_change_taken_as_resolved": "0.95 eV"}}}, "warnings": ["Nothing tests how far the two crystals would react in time, or whether this interface could be grown. Other faces, endings or oxygen contents can give very different values."], "caution": "Some of these results are doubtful; see the notes after them.", "substrate": {"formula": "BaAgP", "space_group": "P6_3/mmc", "lattice_lengths_A": [4.484, 4.484, 8.865], "face": "(11-20)", "cells_in_the_ending": 1, "outer_planes_before_relaxing": "Ba₂Ag₂P₂, Ba₂Ag₂P₂ at 2.2 Å", "on_the_relaxed_bare_face": "each element's outermost atom lies at a depth of 0.0 Å for Ag, 0.4 Å for P and 0.6 Å for Ba", "hse06_gap_eV": 0.73, "r2scan_rvv10_gap_without_spin_orbit_coupling_eV": 0.39, "spin_orbit_coupling_included": true, "bare_ionisation_energy_eV": 3.36, "bare_electron_affinity_eV": 2.62}, "film": {"formula": "LaCuOSe", "space_group": "P4/nmm", "lattice_lengths_A": [4.043, 4.043, 8.748], "face": "(100)", "cells_in_the_ending": 1, "outer_planes_before_relaxing": "LaCuOSe, LaCuOSe at 2.0 Å", "on_the_relaxed_bare_face": "each element's outermost atom lies at a depth of 0.0 Å for O, 0.0 Å for Se, 0.2 Å for La and 0.7 Å for Cu", "note": "The lattice lengths are the unstrained crystal's, and the bare levels the strained film's.", "hse06_gap_eV": 2.62, "r2scan_rvv10_gap_without_spin_orbit_coupling_eV": 1.82, "spin_orbit_coupling_included": true, "bare_ionisation_energy_eV": 4.31, "bare_electron_affinity_eV": 1.68}, "fit": "2 cells of LaCuOSe(100) on 1 of BaAgP(11-20), with [010] along [1-100], in 68.8 Å² and 132 atoms; the film is strained by +1.3% and −4.0% in the plane and +1.0% along its normal", "values": {"valence_offset_eV": -0.96, "conduction_offset_eV": 0.93, "work_of_separation_J_per_m2": 0.93, "shortest_distance_across_A": 2.28, "interface_dipole_eV": -0.01, "alignment": "straddling (type I), with the lower conduction edge in BaAgP and the higher valence edge in BaAgP"}, "standard_errors": {}, "definitions": {"valence_offset_eV": "The film's valence edge less the substrate's.", "conduction_offset_eV": "The film's conduction edge less the substrate's.", "work_of_separation_J_per_m2": "The energy to part the interface into two relaxed slabs, with the film still strained.", "shortest_distance_across_A": "The shortest distance between an atom of the substrate and one of the film.", "interface_dipole_eV": "How far joining raises the film's levels against the substrate's, from where a common vacuum level puts them."}, "search": ["the learned potential PET-MAD, with D3's dispersion, relaxed 32 placings, and has a work of separation of 0.98 J/m² for this one", "BaAgP ends, before relaxing and in one cell of its face, in Ba₂Ag₂P₂, Ba₂Ag₂P₂ at 2.2 Å", "LaCuOSe ends, before relaxing and in one cell of its face, in LaCuOSe, LaCuOSe at 2.0 Å"], "other_endings": [], "bonding": "shortest distance across 2.28 Å (Cu–P, the film's atom first); contacts within 1.17 times their covalent radii and 0.7 Å of both atoms' shortest: Cu–P 1.5 per nm² at 2.28 Å, O–Ag 1.5 per nm² at 2.44 Å, Cu–Ag 2.9 per nm² at 2.64–2.77 Å, O–Ba 1.5 per nm² at 2.73 Å, Se–Ag 1.5 per nm² at 2.78 Å, Se–Ba 2.9 per nm² at 3.27–3.36 Å, Cu–Ba 1.5 per nm² at 3.39 Å, La–P 1.5 per nm² at 3.51 Å", "structure": {"cell_A": [[7.766, 0.0, 0.0], [0.0, 8.865, 0.0], [0.0, 0.0, 53.76]], "symbols": "Ba Ba Ag Ag P P Ba Ba Ag Ag P P Ba Ba Ag Ag P P Ba Ba Ag Ag P P Ba Ba Ag Ag P P Ba Ba Ag Ag P P Ba Ba Ag Ag P P Ba Ba Ag Ag P P Ba Ba Ag Ag P P Ba Ba Ag Ag P P La Cu O Se La Cu O Se La Cu O Se La Cu O Se La Cu O Se La Cu O Se La Cu O Se La Cu O Se La Cu O Se La Cu O Se La Cu O Se La Cu O Se La Cu O Se La Cu O Se La Cu O Se La Cu O Se La Cu O Se La Cu O Se", "substrate_atoms": 60, "positions_from_the_learned_potential_A": [[3.89, 0.0, 7.25], [3.88, 4.43, 7.25], [0.92, 2.21, 7.54], [6.84, 6.64, 7.55], [1.51, 6.65, 7.29], [6.26, 2.22, 7.28], [7.77, 8.86, 9.56], [7.76, 4.43, 9.56], [5.21, 2.22, 9.56], [2.56, 6.65, 9.57], [5.15, 6.65, 9.45], [2.62, 2.22, 9.45], [3.88, 0.0, 11.77], [3.88, 4.43, 11.77], [1.29, 2.22, 11.77], [6.47, 6.65, 11.77], [1.29, 6.65, 11.77], [6.47, 2.22, 11.77], [7.77, 0.0, 14.02], [7.77, 4.43, 14.02], [5.18, 2.22, 14.02], [2.59, 6.65, 14.02], [5.18, 6.65, 14.02], [2.59, 2.22, 14.02], [3.88, 0.0, 16.26], [3.88, 4.43, 16.26], [1.29, 2.22, 16.26], [6.47, 6.65, 16.26], [1.29, 6.65, 16.26], [6.47, 2.22, 16.26], [7.77, 0.0, 18.5], [7.77, 4.43, 18.5], [5.18, 2.22, 18.5], [2.59, 6.65, 18.5], [5.18, 6.65, 18.5], [2.59, 2.22, 18.5], [3.88, 0.0, 20.74], [3.88, 4.43, 20.74], [1.29, 2.22, 20.74], [6.47, 6.65, 20.74], [1.29, 6.65, 20.74], [6.47, 2.22, 20.74], [0.0, 0.02, 22.96], [7.76, 4.41, 22.97], [5.17, 2.25, 23.06], [2.58, 6.61, 22.95], [5.15, 6.65, 22.91], [2.61, 2.24, 23.01], [3.8, 8.78, 25.23], [3.86, 4.62, 25.42], [1.37, 2.34, 25.26], [6.48, 6.64, 25.05], [1.27, 6.56, 25.13], [6.56, 2.29, 25.3], [0.21, 8.7, 27.21], [7.74, 4.58, 27.58], [5.07, 2.1, 27.25], [3.49, 6.3, 28.5], [5.43, 7.05, 27.28], [2.57, 2.09, 27.6], [5.71, 0.5, 46.28], [3.77, 3.68, 45.91], [3.77, 8.28, 46.51], [5.71, 4.83, 46.51], [3.77, 6.69, 44.6], [5.72, 3.61, 44.28], [5.71, 7.95, 44.5], [3.77, 1.95, 44.25], [5.71, 0.23, 42.34], [3.77, 3.5, 42.29], [3.77, 7.81, 42.43], [5.71, 5.02, 42.33], [3.77, 6.6, 40.34], [5.71, 3.44, 40.33], [5.71, 7.88, 40.33], [3.77, 1.92, 40.33], [5.71, 0.24, 38.29], [3.77, 3.4, 38.29], [3.77, 7.82, 38.29], [5.71, 4.92, 38.29], [3.77, 6.6, 36.25], [5.71, 3.44, 36.25], [5.71, 7.88, 36.25], [3.77, 1.92, 36.25], [5.7, 0.24, 34.23], [3.77, 3.48, 34.32], [3.78, 7.8, 34.18], [5.72, 5.0, 34.23], [3.75, 6.65, 32.09], [5.61, 3.55, 32.3], [5.73, 7.93, 32.03], [3.8, 1.94, 32.31], [5.61, 0.36, 30.13], [3.64, 3.53, 29.0], [3.68, 8.09, 30.17], [5.58, 4.58, 30.09], [1.83, 0.5, 46.28], [7.66, 3.68, 45.91], [7.65, 8.28, 46.51], [1.83, 4.83, 46.51], [7.65, 6.69, 44.6], [1.83, 3.61, 44.28], [1.83, 7.95, 44.5], [7.66, 1.95, 44.25], [1.83, 0.23, 42.34], [7.66, 3.5, 42.29], [7.65, 7.81, 42.43], [1.83, 5.02, 42.33], [7.65, 6.6, 40.34], [1.83, 3.44, 40.33], [1.83, 7.88, 40.33], [7.65, 1.92, 40.33], [1.83, 0.24, 38.29], [7.65, 3.4, 38.29], [7.65, 7.82, 38.29], [1.83, 4.92, 38.29], [7.65, 6.6, 36.25], [1.83, 3.44, 36.25], [1.83, 7.88, 36.25], [7.65, 1.92, 36.25], [1.83, 0.25, 34.26], [7.65, 3.47, 34.28], [7.64, 7.81, 34.16], [1.82, 4.99, 34.23], [7.66, 6.72, 32.04], [1.92, 3.47, 32.33], [1.8, 7.94, 32.17], [7.65, 1.91, 32.33], [1.89, 0.6, 30.38], [7.65, 3.64, 30.76], [7.72, 8.37, 29.88], [1.85, 4.9, 30.21]], "relaxed_positions_A": [[3.89, 0.0, 7.25], [3.88, 4.43, 7.25], [0.92, 2.21, 7.54], [6.84, 6.64, 7.55], [1.51, 6.65, 7.29], [6.26, 2.22, 7.28], [7.77, 8.86, 9.56], [7.76, 4.43, 9.56], [5.21, 2.22, 9.56], [2.56, 6.65, 9.57], [5.15, 6.65, 9.45], [2.62, 2.22, 9.45], [3.88, 0.0, 11.77], [3.88, 4.43, 11.77], [1.29, 2.22, 11.77], [6.47, 6.65, 11.77], [1.29, 6.65, 11.77], [6.47, 2.22, 11.77], [7.77, 0.0, 14.02], [7.77, 4.43, 14.02], [5.18, 2.22, 14.02], [2.59, 6.65, 14.02], [5.18, 6.65, 14.02], [2.59, 2.22, 14.02], [3.88, 0.0, 16.26], [3.88, 4.43, 16.26], [1.29, 2.22, 16.26], [6.47, 6.65, 16.26], [1.29, 6.65, 16.26], [6.47, 2.22, 16.26], [7.77, 0.0, 18.5], [7.77, 4.43, 18.5], [5.18, 2.22, 18.5], [2.59, 6.65, 18.5], [5.18, 6.65, 18.5], [2.59, 2.22, 18.5], [3.88, 0.0, 20.74], [3.88, 4.43, 20.74], [1.29, 2.22, 20.74], [6.47, 6.65, 20.74], [1.29, 6.65, 20.74], [6.47, 2.22, 20.74], [0.0, 0.02, 22.95], [7.76, 4.42, 22.95], [5.17, 2.24, 23.08], [2.58, 6.61, 22.94], [5.15, 6.64, 22.91], [2.61, 2.24, 23.01], [3.8, 8.74, 25.24], [3.86, 4.63, 25.38], [1.38, 2.32, 25.24], [6.48, 6.65, 25.04], [1.27, 6.54, 25.13], [6.57, 2.25, 25.31], [0.22, 8.67, 27.19], [7.74, 4.58, 27.58], [5.04, 2.17, 27.23], [3.48, 6.29, 28.48], [5.44, 7.04, 27.3], [2.55, 2.11, 27.61], [5.71, 0.52, 46.31], [3.77, 3.69, 45.93], [3.77, 8.3, 46.54], [5.71, 4.84, 46.54], [3.77, 6.71, 44.63], [5.72, 3.63, 44.31], [5.71, 7.96, 44.52], [3.77, 1.97, 44.27], [5.71, 0.24, 42.37], [3.77, 3.51, 42.31], [3.77, 7.82, 42.45], [5.71, 5.03, 42.36], [3.77, 6.62, 40.36], [5.71, 3.46, 40.36], [5.71, 7.9, 40.36], [3.77, 1.93, 40.36], [5.71, 0.25, 38.32], [3.77, 3.41, 38.32], [3.77, 7.84, 38.32], [5.71, 4.94, 38.32], [3.77, 6.62, 36.28], [5.71, 3.46, 36.28], [5.71, 7.9, 36.28], [3.77, 1.93, 36.28], [5.7, 0.25, 34.23], [3.78, 3.49, 34.31], [3.78, 7.81, 34.2], [5.73, 5.0, 34.28], [3.75, 6.63, 32.11], [5.61, 3.55, 32.35], [5.73, 7.93, 32.04], [3.8, 1.94, 32.33], [5.62, 0.3, 30.09], [3.65, 3.57, 28.98], [3.68, 8.05, 30.16], [5.58, 4.59, 30.15], [1.83, 0.52, 46.31], [7.65, 3.69, 45.93], [7.65, 8.3, 46.54], [1.83, 4.84, 46.54], [7.65, 6.71, 44.63], [1.83, 3.63, 44.31], [1.83, 7.96, 44.52], [7.66, 1.97, 44.27], [1.83, 0.24, 42.37], [7.65, 3.51, 42.31], [7.65, 7.82, 42.45], [1.83, 5.03, 42.36], [7.65, 6.62, 40.36], [1.83, 3.46, 40.36], [1.83, 7.9, 40.36], [7.65, 1.93, 40.36], [1.83, 0.25, 38.32], [7.65, 3.41, 38.32], [7.65, 7.84, 38.32], [1.83, 4.94, 38.32], [7.65, 6.62, 36.28], [1.83, 3.46, 36.28], [1.83, 7.9, 36.28], [7.65, 1.93, 36.28], [1.84, 0.26, 34.26], [7.64, 3.45, 34.27], [7.64, 7.82, 34.19], [1.81, 4.99, 34.27], [7.67, 6.72, 32.06], [1.91, 3.47, 32.37], [1.81, 7.94, 32.17], [7.64, 1.88, 32.34], [1.91, 0.59, 30.35], [7.65, 3.68, 30.85], [7.74, 8.36, 29.89], [1.85, 4.89, 30.24]], "largest_force_eV_per_A": 0.01}, "notes_on_the_results": {"warnings": ["The joined cell has rearranged, moving an atom of Ag in BaAgP by 1.4 Å, and another search could end elsewhere.", "The crystals have begun to react or mix, and the values include that. These atoms have lost at least half of their shortest bonds to their own crystal, and are bonded to the other: 1 Ag of BaAgP (from P to O) and 1 Cu of LaCuOSe (from Cu to P).", "Alone, the slab of BaAgP has rearranged, moving an atom of Ag by 2.4 Å. Its bare levels are that slab's, and the work is measured against it."]}, "run_times": ["structure search with the learned potential PET-MAD and D3 (132 atoms): 205 s on 16 vCPUs (AMD EPYC).", "r²SCAN+rVV10 potentials and edges of a bulk crystal in our DFT code, 2 runs (6 to 8 atoms): 5 to 8 s each on 16 vCPUs (AMD EPYC).", "HSE06 band edges of a bulk crystal in our DFT code, 2 runs (6 to 8 atoms): 8 to 14 s each on 16 vCPUs (AMD EPYC, Intel Xeon).", "r²SCAN+rVV10 relaxation of a slab in our DFT code, 3 runs (60 to 132 atoms): 32 to 637 s each on 16 vCPUs (AMD EPYC, Intel Xeon).", "r²SCAN+rVV10 single point of a slab in our DFT code, 3 runs (60 to 132 atoms): 54 to 483 s each on 16 vCPUs (AMD EPYC)."]}